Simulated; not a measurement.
{"material": "Fdd2 Sr₃P₄(010) on F-43m ZnS(110)", "family": "junctions of semiconductors and insulators", "design": {"substrate": "ZnS", "film": "Sr3P4", "fit": 1}, "method": "One abrupt interface between two stoichiometric slabs in vacuum, at 0 K, with the film strained to the substrate. Indices are on the axes of each space group's standard setting. Each crystal was relaxed beforehand in r²SCAN+rVV10 in VASP. The learned potential PET-MAD ranked its faces and endings, and with D3 chose the arrangement, and but for magnetic metals and some other magnets set the film's thinning and inner displacements and each slab's far face, which DFT holds as they are. r²SCAN+rVV10 in our DFT code (PAW, 480 eV, dipole correction) relaxed up to 6 Å on each side of the interface, and the same atoms of each slab alone, for up to three pairs of endings. The values are those of the pair with the highest work of separation less the cost of its two cuts, which is the potential's less what the bare slabs gain in DFT. Band edges are those of the unstrained bulk crystals in HSE06, plus any spin–orbit shift from r²SCAN in VASP, lined up by the atoms' potentials in each slab's middle, and followed to the interface along any field there.", "check_against_measurements": {"summary": "The valence offsets were compared with published measurements on 103 pairs, whatever face was measured, and the conduction offsets on 40, many of them derived from measured gaps. They were 0.91 and 0.93 eV off (root mean square). Half of the valence offsets were within 0.38 eV, but 19 missed by over 1 eV, and the worst by 3.9 eV. Sorted afterwards, those with a face that is said to be made neutral by a partly filled plane, or with a warning of a field, did no better than predicting no change, and those with a gap of over 6 eV were about 1.2 eV off. The work and the dipole are unchecked. About a fifth of the library was added after this comparison: most of its magnets, ordered alloys and semimetals, every crystal of over 24 atoms, and those with Pr, Nd or a noble gas.", "properties": {"valence offset": {"bar": "missed, with a mean error in a change of 0.92 eV, against a bar of 0.35 and 1.76 for predicting no change", "least_change_taken_as_resolved": "0.95 eV"}, "conduction offset": {"bar": "missed, with a mean error in a change of 0.70 eV, against a bar of 0.35 and 1.42 for predicting no change", "least_change_taken_as_resolved": "0.95 eV"}}}, "known_limit": "Our DFT code often warns that a k-mesh, which is shifted off Γ, lacks the crystal's symmetry. For 107 bulk crystals with that warning, the HSE06 gaps were within 0.1 eV of VASP's. Its effect on the slabs is untested.", "warnings": ["Nothing tests how far the two crystals would react in time, or whether this interface could be grown. Other faces, endings or oxygen contents can give very different values."], "substrate": {"formula": "ZnS", "space_group": "F-43m", "lattice_lengths_A": [5.37, 5.37, 5.37], "face": "(110)", "cells_in_the_ending": 1, "outer_planes_before_relaxing": "ZnS, ZnS at 1.9 Å", "on_the_relaxed_bare_face": "each element's outermost atom lies at a depth of 0.0 Å for S and 0.6 Å for Zn", "hse06_gap_eV": 3.4, "r2scan_rvv10_gap_without_spin_orbit_coupling_eV": 2.7, "spin_orbit_coupling_included": true, "bare_ionisation_energy_eV": 6.79, "bare_electron_affinity_eV": 3.39}, "film": {"formula": "Sr3P4", "space_group": "Fdd2", "lattice_lengths_A": [14.271, 17.356, 5.837], "face": "(010)", "cells_in_the_ending": 1, "outer_planes_before_relaxing": "SrP, SrP₂ at 1.4 Å, SrP at 2.8 Å", "on_the_relaxed_bare_face": "each element's outermost atom lies at a depth of 0.0 Å for Sr and 0.0 Å for P", "note": "The lattice lengths are the unstrained crystal's, and the bare levels the strained film's.", "hse06_gap_eV": 1.5, "r2scan_rvv10_gap_without_spin_orbit_coupling_eV": 1.08, "spin_orbit_coupling_included": true, "bare_ionisation_energy_eV": 3.76, "bare_electron_affinity_eV": 2.26}, "fit": "2 cells of Sr₃P₄(010) on 4 of ZnS(110), with [10-1] along [1-10], in 81.6 Å² and 164 atoms; the film is strained by +1.6% and −3.6% in the plane and +0.9% along its normal", "values": {"valence_offset_eV": 1.87, "conduction_offset_eV": -0.03, "work_of_separation_J_per_m2": 0.94, "shortest_distance_across_A": 2.34, "interface_dipole_eV": -1.16, "alignment": "between types I and II, as the two conduction edges are nearly level"}, "standard_errors": {}, "definitions": {"valence_offset_eV": "The film's valence edge less the substrate's.", "conduction_offset_eV": "The film's conduction edge less the substrate's.", "work_of_separation_J_per_m2": "The energy to part the interface into two relaxed slabs, with the film still strained.", "shortest_distance_across_A": "The shortest distance between an atom of the substrate and one of the film.", "interface_dipole_eV": "How far joining raises the film's levels against the substrate's, from where a common vacuum level puts them."}, "search": ["the learned potential PET-MAD, with D3's dispersion, relaxed 32 placings, and has a work of separation of 0.98 J/m² for this one", "ZnS ends, before relaxing and in one cell of its face, in ZnS, ZnS at 1.9 Å", "Sr₃P₄ ends, before relaxing and in one cell of its face, in SrP, SrP₂ at 1.4 Å, SrP at 2.8 Å"], "other_endings": [], "bonding": "shortest distance across 2.34 Å (P–Zn, the film's atom first); contacts within 1.17 times their covalent radii and 0.7 Å of both atoms' shortest: P–Zn 2.5 per nm² at 2.34–2.35 Å, Sr–S 6.1 per nm² at 2.80–3.30 Å", "structure": {"cell_A": [[-7.595, 0.0, 0.0], [-3.798, -10.741, 0.0], [0.0, 0.0, 57.6]], "symbols": "Zn S Zn S Zn S Zn S Zn S Zn S Zn S Zn S Zn S Zn S Zn S Zn S Zn S Zn S Zn S Zn S Zn S Zn S Zn S Zn S Zn S Zn S Zn S Zn S Zn S Zn S Zn S Zn S Zn S Zn S Zn S Zn S Zn S Zn S Zn S Zn S Zn S Zn S Zn S Zn S Sr P P Sr P P Sr Sr P P Sr P P Sr Sr P P Sr P P Sr Sr P P Sr P P Sr Sr P P Sr P P Sr Sr P P Sr P P Sr Sr P P Sr P P Sr Sr P P Sr P P Sr Sr P P Sr P P Sr Sr P P Sr P P Sr Sr P P Sr P P Sr Sr P P Sr P P Sr", "substrate_atoms": 80, "positions_from_the_learned_potential_A": [[-5.7, -2.3, 7.39], [-3.8, -1.25, 6.82], [-7.59, -5.37, 8.76], [-5.7, -4.03, 8.87], [-5.7, -2.67, 10.77], [-7.59, -1.32, 10.72], [-3.8, -0.0, 12.64], [-5.7, -4.03, 12.64], [-5.7, -2.69, 14.54], [-3.8, -1.34, 14.54], [-7.6, -5.37, 16.44], [-5.7, -4.03, 16.44], [-5.7, -2.69, 18.34], [-7.6, -1.34, 18.34], [-7.6, -5.37, 20.21], [-5.72, -4.01, 20.29], [-5.62, -2.74, 22.25], [-7.56, -1.36, 22.1], [-7.36, -5.05, 23.58], [-5.48, -4.04, 24.22], [-1.9, -2.3, 7.39], [-7.6, -1.25, 6.82], [-3.8, -5.37, 8.76], [-1.9, -4.03, 8.87], [-1.9, -2.67, 10.77], [-3.8, -1.32, 10.72], [-0.0, -0.0, 12.64], [-1.9, -4.03, 12.64], [-1.9, -2.69, 14.54], [-7.6, -1.34, 14.54], [-3.8, -5.37, 16.44], [-1.9, -4.03, 16.44], [-1.9, -2.69, 18.34], [-3.8, -1.34, 18.34], [-3.84, -5.38, 20.24], [-1.92, -4.06, 20.19], [-1.9, -2.63, 22.0], [-3.8, -1.32, 22.17], [-3.54, -5.49, 24.13], [-1.71, -3.95, 23.83], [-5.7, -7.67, 7.39], [-3.8, -6.62, 6.82], [-3.8, -0.0, 8.76], [-5.7, -9.4, 8.87], [-5.7, -8.05, 10.77], [-7.59, -6.69, 10.72], [-3.8, -5.37, 12.64], [-5.7, -9.4, 12.64], [-5.7, -8.06, 14.54], [-3.8, -6.71, 14.54], [-3.8, 0.0, 16.44], [-5.7, -9.4, 16.44], [-5.7, -8.06, 18.34], [-7.6, -6.71, 18.34], [-7.59, -10.74, 20.23], [-5.68, -9.4, 20.29], [-5.69, -8.11, 22.23], [-7.58, -6.77, 22.13], [-4.12, -0.14, 24.13], [-5.9, -9.37, 24.23], [-9.5, -7.67, 7.39], [-7.6, -6.62, 6.82], [-7.59, -0.0, 8.76], [-9.49, -9.4, 8.87], [-9.49, -8.05, 10.77], [-3.8, -6.69, 10.72], [-7.6, -5.37, 12.64], [-9.49, -9.4, 12.64], [-9.49, -8.06, 14.54], [-7.6, -6.71, 14.54], [0.0, 0.0, 16.44], [-9.49, -9.4, 16.44], [-9.49, -8.06, 18.34], [-3.8, -6.71, 18.34], [-11.36, -10.73, 20.2], [-9.47, -9.39, 20.22], [-9.56, -8.04, 22.08], [-3.84, -6.7, 22.17], [-4.03, -10.49, 23.63], [-9.71, -9.35, 23.96], [-4.35, -8.52, 50.75], [-0.65, -0.88, 50.78], [-2.23, -0.07, 49.48], [-2.17, -3.07, 49.25], [-4.35, -0.91, 49.57], [-4.88, -2.58, 48.11], [-7.02, -0.39, 47.98], [-3.25, -0.44, 46.52], [-1.07, -2.58, 46.38], [-0.54, -0.86, 45.06], [-6.08, -3.12, 45.04], [-5.98, -0.03, 45.03], [-4.45, -0.94, 43.71], [-8.0, -8.56, 43.63], [-7.05, -0.5, 42.1], [-5.4, -8.99, 42.02], [-1.23, -2.71, 40.71], [-3.23, -0.44, 40.68], [-9.08, -8.91, 40.67], [-9.62, -10.63, 39.34], [-6.08, -3.1, 39.23], [-2.28, -3.1, 37.75], [-5.83, -10.63, 37.63], [-5.28, -8.91, 36.3], [-7.03, -0.44, 36.29], [-5.03, -2.72, 36.27], [-9.2, -9.0, 34.96], [-3.26, -0.5, 34.87], [-4.2, -8.56, 33.35], [-0.65, -0.94, 33.27], [-2.18, -0.03, 31.96], [-2.28, -3.12, 31.93], [-4.33, -0.86, 31.92], [-4.85, -2.56, 30.58], [-7.03, -0.4, 30.41], [-3.21, -0.38, 29.04], [-0.99, -2.6, 28.89], [-0.56, -0.93, 27.42], [-6.18, -3.18, 27.15], [-6.06, -0.01, 27.51], [-4.4, -0.86, 26.34], [-8.16, -8.41, 26.19], [-6.25, -3.15, 50.75], [-6.34, -6.25, 50.78], [-7.93, -5.44, 49.48], [-7.87, -8.44, 49.25], [-2.45, -6.28, 49.57], [-2.98, -7.95, 48.11], [-5.13, -5.76, 47.98], [-8.95, -5.81, 46.52], [-6.76, -7.95, 46.38], [-6.23, -6.23, 45.06], [-4.18, -8.49, 45.04], [-4.08, -5.4, 45.03], [-2.56, -6.31, 43.71], [-2.31, -3.19, 43.63], [-5.15, -5.87, 42.1], [-7.3, -3.62, 42.02], [-6.93, -8.08, 40.71], [-8.92, -5.81, 40.68], [-3.38, -3.54, 40.67], [-3.92, -5.26, 39.34], [-4.18, -8.47, 39.23], [-7.98, -8.47, 37.75], [-7.72, -5.26, 37.63], [-7.18, -3.54, 36.3], [-5.13, -5.81, 36.29], [-3.13, -8.09, 36.27], [-3.51, -3.63, 34.96], [-8.95, -5.87, 34.87], [-6.1, -3.19, 33.35], [-6.35, -6.31, 33.27], [-7.88, -5.4, 31.96], [-7.97, -8.49, 31.93], [-2.43, -6.23, 31.92], [-2.96, -7.94, 30.6], [-5.16, -5.81, 30.46], [-8.97, -5.83, 29.0], [-6.74, -8.01, 28.88], [-6.29, -6.28, 27.51], [-4.42, -8.62, 26.91], [-4.2, -5.44, 27.64], [-2.75, -6.25, 26.21], [-2.55, -3.13, 26.36]], "relaxed_positions_A": [[-5.7, -2.3, 7.39], [-3.8, -1.25, 6.82], [-7.59, -5.37, 8.76], [-5.7, -4.03, 8.87], [-5.7, -2.67, 10.77], [-7.59, -1.32, 10.72], [-3.8, 0.0, 12.64], [-5.7, -4.03, 12.64], [-5.7, -2.69, 14.54], [-3.8, -1.34, 14.54], [-7.6, -5.37, 16.44], [-5.7, -4.03, 16.44], [-5.7, -2.69, 18.34], [-7.6, -1.34, 18.34], [-7.59, -5.37, 20.23], [-5.71, -4.0, 20.29], [-5.6, -2.74, 22.28], [-7.55, -1.36, 22.12], [-7.35, -5.05, 23.61], [-5.47, -4.03, 24.24], [-1.9, -2.3, 7.39], [-7.6, -1.25, 6.82], [-3.8, -5.37, 8.76], [-1.9, -4.03, 8.87], [-1.9, -2.67, 10.77], [-3.8, -1.32, 10.72], [0.0, 0.0, 12.64], [-1.9, -4.03, 12.64], [-1.9, -2.69, 14.54], [-7.6, -1.34, 14.54], [-3.8, -5.37, 16.44], [-1.9, -4.03, 16.44], [-1.9, -2.69, 18.34], [-3.8, -1.34, 18.34], [-3.84, -5.37, 20.25], [-1.91, -4.06, 20.18], [-1.89, -2.62, 22.0], [-3.79, -1.32, 22.16], [-3.55, -5.5, 24.12], [-1.71, -3.99, 23.79], [-5.7, -7.67, 7.39], [-3.8, -6.62, 6.82], [-3.8, -0.0, 8.76], [-5.7, -9.4, 8.87], [-5.7, -8.05, 10.77], [-7.59, -6.69, 10.72], [-3.8, -5.37, 12.64], [-5.7, -9.4, 12.64], [-5.7, -8.06, 14.54], [-3.8, -6.71, 14.54], [-3.8, 0.0, 16.44], [-5.7, -9.4, 16.44], [-5.7, -8.06, 18.34], [-7.6, -6.71, 18.34], [-7.58, -10.73, 20.24], [-5.67, -9.4, 20.27], [-5.69, -8.12, 22.25], [-7.57, -6.76, 22.14], [-4.08, -0.14, 24.13], [-5.88, -9.37, 24.24], [-9.5, -7.67, 7.39], [-7.6, -6.62, 6.82], [-7.59, -0.0, 8.76], [-9.49, -9.4, 8.87], [-9.49, -8.05, 10.77], [-3.8, -6.69, 10.72], [-7.6, -5.37, 12.64], [-9.49, -9.4, 12.64], [-9.49, -8.06, 14.54], [-7.6, -6.71, 14.54], [0.0, 0.0, 16.44], [-9.49, -9.4, 16.44], [-9.49, -8.06, 18.34], [-3.8, -6.71, 18.34], [-11.36, -10.73, 20.22], [-9.47, -9.39, 20.21], [-9.54, -8.03, 22.09], [-3.84, -6.71, 22.15], [-3.99, -10.5, 23.7], [-9.66, -9.36, 23.94], [-4.38, -8.53, 50.76], [-0.67, -0.9, 50.78], [-2.26, -0.09, 49.48], [-2.2, -3.09, 49.26], [-4.38, -0.93, 49.57], [-4.91, -2.59, 48.11], [-7.05, -0.4, 47.98], [-3.28, -0.45, 46.52], [-1.09, -2.6, 46.38], [-0.56, -0.87, 45.06], [-6.11, -3.14, 45.05], [-6.01, -0.05, 45.03], [-4.48, -0.96, 43.71], [-8.03, -8.58, 43.63], [-7.08, -0.52, 42.1], [-5.42, -9.01, 42.02], [-1.26, -2.73, 40.71], [-3.25, -0.45, 40.69], [-9.1, -8.93, 40.67], [-9.64, -10.64, 39.34], [-6.11, -3.12, 39.23], [-2.31, -3.12, 37.75], [-5.85, -10.64, 37.64], [-5.31, -8.93, 36.31], [-7.05, -0.45, 36.29], [-5.06, -2.73, 36.28], [-9.23, -9.01, 34.96], [-3.28, -0.52, 34.88], [-4.23, -8.57, 33.35], [-0.68, -0.96, 33.27], [-2.21, -0.04, 31.96], [-2.3, -3.14, 31.93], [-4.36, -0.87, 31.92], [-4.89, -2.59, 30.57], [-7.06, -0.42, 30.42], [-3.25, -0.39, 29.06], [-1.06, -2.56, 28.85], [-0.58, -0.9, 27.39], [-6.13, -3.11, 27.34], [-6.06, 0.01, 27.49], [-4.38, -0.83, 26.35], [-8.15, -8.4, 26.19], [-6.28, -3.16, 50.76], [-6.37, -6.27, 50.78], [-7.95, -5.46, 49.48], [-7.89, -8.46, 49.26], [-2.48, -6.3, 49.57], [-3.01, -7.97, 48.11], [-5.15, -5.77, 47.98], [-8.97, -5.83, 46.52], [-6.79, -7.97, 46.38], [-6.26, -6.24, 45.06], [-4.21, -8.51, 45.05], [-4.11, -5.42, 45.03], [-2.58, -6.33, 43.71], [-2.33, -3.21, 43.63], [-5.18, -5.89, 42.1], [-7.32, -3.64, 42.02], [-6.95, -8.1, 40.71], [-8.95, -5.82, 40.69], [-3.41, -3.56, 40.67], [-3.95, -5.27, 39.34], [-4.21, -8.49, 39.23], [-8.01, -8.49, 37.75], [-7.75, -5.27, 37.64], [-7.21, -3.56, 36.31], [-5.16, -5.83, 36.29], [-3.16, -8.1, 36.28], [-3.53, -3.64, 34.96], [-8.98, -5.89, 34.88], [-6.13, -3.2, 33.35], [-6.37, -6.33, 33.27], [-7.9, -5.41, 31.96], [-8.0, -8.51, 31.93], [-2.46, -6.24, 31.92], [-3.0, -7.97, 30.6], [-5.19, -5.84, 30.47], [-9.01, -5.83, 29.02], [-6.81, -7.97, 28.86], [-6.31, -6.24, 27.51], [-4.4, -8.57, 27.07], [-4.22, -5.43, 27.63], [-2.77, -6.26, 26.2], [-2.55, -3.15, 26.33]], "largest_force_eV_per_A": 0.033}, "run_times": ["structure search with the learned potential PET-MAD and D3 (164 atoms): 271 s on 16 vCPUs (AMD EPYC).", "r²SCAN+rVV10 potentials and edges of a bulk crystal in our DFT code, 2 runs (2 to 14 atoms): 4 to 8 s each on 16 vCPUs (AMD EPYC).", "HSE06 band edges of a bulk crystal in our DFT code, 2 runs (2 to 14 atoms): 9 to 17 s each on 16 vCPUs (AMD EPYC, Intel Xeon).", "r²SCAN+rVV10 relaxation of a slab in our DFT code, 3 runs (80 to 164 atoms): 37 to 460 s each on 16 vCPUs (Intel Xeon).", "r²SCAN+rVV10 single point of a slab in our DFT code, 3 runs (80 to 164 atoms): 63 to 242 s each on 16 vCPUs (Intel Xeon)."]}